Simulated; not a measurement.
{"series": "Thermal ALD from Ni(iPr-amd)2 and SiHCl3 and then H2", "what_changes": "the film or its face", "about": "These values are gathered from the members' own records, and the series may have further members that aren't given here. A pair of members is compared in the methods that have both. The methods disagree on it if two put it in opposite orders, each by more than any stated margin, and it's otherwise too close to tell if one is within that margin. Signs are counted likewise. A percentage is null where the mean size is within the margin. Agreement between methods doesn't show that they're right.", "quantities": [{"quantity": "the lowest temperature at which the precursor by itself goes on depositing its metal, or a carbide, nitride, oxide or phosphide of it, in K", "methods_and_checks": ["Our own mean-field simulations of thermal ALD on one face of the film, every 25 °C from 50 to 650 °C, with rate constants from plane-wave DFT: rev-vdW-DF2's structures and vibrations, and each functional's single points. Doses are 10 Pa of the precursor for 2 s and 100 Pa of each co-reactant for 10 s. optB88-vdW is close kin to rev-vdW-DF2, and RPBE has no dispersion, which can give a molecule a false barrier to landing. The model has only the film's own surface and buries free carbon only where a quantity says so, so it can miss the decomposition that ends a real window. It assumes that by-products never return, so that an uphill cycle can run, that a dose of Si or B limits itself, and that just one layer of a compound film can react in a cycle, and mixes freely. It also assumes that H and a co-reactant's own species don't crowd the precursor's, though in DFT's layers they do. Many windows rest on that, so a note gives rev-vdW-DF2's value with shared crowding where it differs. Each cycle has its own list of steps, whose choice can change a carbon-bearing precursor's growth hundreds of times, and decide whether there is any. A full layer can jam, since a step's products need their whole size in it, which can give a false lack of growth. Growth can be very sensitive to those sizes: making one residue 7% smaller cut one cycle's a hundredfold, and giving fragments that differ only in H their own sizes, in place of one, moved some onsets by over 200 K, in several functionals alike. Growth counts as the film's where it's near its composition, the precursor doesn't go on depositing with its residues, and no one foreign solid stays favoured, with over one atom a nm² of its foreign elements on the face, through all the doses (in unlimited growth, the precursor's) of the last cycle, or of most of the last ones where they swing. One usually is after some dose, so a real film may be impure. Growth doesn't count as self-limited where a longer dose of the precursor, or of a co-reactant with Al or Zn, was found to raise the deposit steeply, to several layers. All four functionals put every checked deposition from a halide, a carbonyl or RuO4 too far uphill, by about half of its enthalpy's mean size, so a lack of growth, or etching, may be false even where they agree. This model missed our pass mark against published processes (70% of each outcome right, and temperatures within 50 K, better than guessing their median and 75% in order). So did an earlier version, whose cases guided its changes. It ran at its own doses, on flat faces, and is fitted to no case, but wasn't built blind to any. Growth counted, self-limited or not, at any temperature that the paper tried, unless one foreign solid stayed favoured. The figures are rev-vdW-DF2's. Its new cases are too few for a pass. Of 6 processes that grew the metal, it grew it in 3, but all of those are just old cases with one more dose. In 6 that grew an oxide or a nitride, it grew no metal, but nothing else either. For 7 precursors, its temperatures of decomposition were a mean 219 K from the published ones (42% of the absolute temperature; +162 K with its sign), or 120 K (23%; +40 K) if their carbon can become graphite, against 85 K for guessing their median. Many of the published ones are only upper bounds, and one is disputed. On the old cases, which are no test of the changes, it grew the metal in 19 of the 24 that did (RPBE in 4, and rev-vdW-DF2 in 2 if every adsorbate crowds every other), and wrongly in 3 of the 11 that didn't. It was off by 78 K (16%; +58 K) in 18 lowest reported temperatures of growth, against 47 K for guessing, and by 267 K (50%; +255 K) in 8 of decomposition, or 126 K (24%; +37 K) with graphite, against 86 K. Temperatures outside 50 to 650 °C count as those ends, and without graphite 9 of the 15 precursors didn't decompose below 650 °C. Most of the processes that grew the metal burn the ligands of Ru, Rh or Ir, and none confirms the model's growth from a chloride, or of a silicide or an aluminide. The model also missed our pass mark on published processes for Co, Cu, Ni, Pt, W and four nitrides, with no silicide or aluminide among them. They were listed beforehand, but the model was then changed after runs on closely related cycles, and a few weren't calculated. In rev-vdW-DF2 it grew the metal in 13 of 15 that did (7 if every adsorbate crowds every other, and 4 in RPBE), though two of those were only a Cu precursor's own decomposition. The count stayed at 13 until more of nitrogen's steps were added, which made it 14, but that came after these results had been seen, so the gain is no test. It grew the metal in just 2 of 12 more that had been set aside as poorer tests. It grew a conducting nitride in 2 of 10 that did, and only from 450 °C. Of 28 that gave an oxide, another nitride or nothing, it wrongly grew the conductor in 11 (4 with that crowding), and nothing in 14. With O₂ or O₃ as the only co-reactant, all 12 processes of Co, Cu, Ni and W really gave oxides, but it gave the metal in 7. It was off by a mean 122 K (23% of the absolute temperature; +89 K with its sign) in 11 lowest reported temperatures of growth, most of all on the nitrides, against 79 K for guessing their median. In 11 temperatures of decomposition, many only bounds and none on Cu or Ni, it was off by 264 K (51%; +264 K), or 135 K (26%; +84 K) with graphite, against 66 K. Those figures count as 650 °C the 2 that didn't grow below that, and the 7 that didn't decompose (1 with graphite)."], "members": [{"member": "NiSi(010)", "note": "No temperature can be given in optB88-vdW and RPBE. Any metal from the precursor by itself grows at this compound face's rates, though it would soon cover the face, so such growth may be false. As the precursor lands, a ligand already lets go of much of its hold on the metal, so its binding includes that, and its first barriers aren't those of the whole molecule. Whether a search finds such a form is partly chance, and can make similar precursors' binding differ by over 2 eV. The precursor's carbon has no sink in the model's main runs, so any that stays shuts the face, and limits the growth by assumption. A lack of deposition by the precursor alone, or a window's upper end, is therefore no sign that it's stable. In the other limit, if its carbon can also become graphite with no barrier, which may be too easy, the precursor alone still stops up to 650 °C in rev-vdW-DF2. Other residues, or fragments that don't reach bare C, can still shut the face, so that is no sign of stability either. Near or below the simulated amounts of Ni*, DFT's layers rebuild the face or react, so their saturation is unsure, and a real face may go on reacting.", "rev-vdW-DF2": 873.0, "r²SCAN+rVV10": 923.0}, {"member": "NiSi(111)", "note": "No temperature can be given in rev-vdW-DF2, r²SCAN+rVV10 and RPBE. Any metal from the precursor by itself grows at this compound face's rates, though it would soon cover the face, so such growth may be false. At 550 to 600 °C in optB88-vdW the deposit rises in step with the precursor's dose, though the precursor alone deposits almost nothing. That run has only the shared steps, and may crowd the precursor's own O, N or Si differently, so either result may be false. As the precursor lands, a ligand already lets go of much of its hold on the metal, so its binding includes that, and its first barriers aren't those of the whole molecule. Whether a search finds such a form is partly chance, and can make similar precursors' binding differ by over 2 eV. The precursor's carbon has no sink in the model's main runs, so any that stays shuts the face, and limits the growth by assumption. A lack of deposition by the precursor alone, or a window's upper end, is therefore no sign that it's stable. Only bare C atoms and chains become graphite, so any other fragments can jam the face, and delay that by over 100 K.", "optB88-vdW": 748.0}, {"member": "NiSi₂(111)", "note": "No temperature can be given in RPBE. With shared crowding, 773 K. Any metal from the precursor by itself grows at this compound face's rates, though it would soon cover the face, so such growth may be false. As the precursor lands, a ligand already lets go of much of its hold on the metal, so its binding includes that, and its first barriers aren't those of the whole molecule. Whether a search finds such a form is partly chance, and can make similar precursors' binding differ by over 2 eV. The precursor's carbon has no sink in the model's main runs, so any that stays shuts the face, and limits the growth by assumption. A lack of deposition by the precursor alone, or a window's upper end, is therefore no sign that it's stable. Only bare C atoms and chains become graphite, so any other fragments can jam the face, and delay that by over 100 K.", "r²SCAN+rVV10": 673.0}, {"member": "δ-Ni₂Si(100)", "note": "No temperature can be given in RPBE. Perhaps lower in optB88-vdW. With shared crowding, 323 K. Any metal from the precursor by itself grows at this compound face's rates, though it would soon cover the face, so such growth may be false. The precursor's carbon has no sink in the model's main runs, so any that stays shuts the face, and limits the growth by assumption. A lack of deposition by the precursor alone, or a window's upper end, is therefore no sign that it's stable. In the other limit, if its carbon can also become graphite with no barrier, which may be too easy, the precursor alone first goes on depositing at 200 °C in rev-vdW-DF2. Only bare C atoms and chains become graphite, so any other fragments can jam the face, and delay that by over 100 K.", "rev-vdW-DF2": 473.0, "r²SCAN+rVV10": 548.0, "optB88-vdW": 323.0}]}, {"quantity": "the lowest temperature at which one dose of the precursor by itself leaves a C atom a nm² in broken ligands, in K", "methods_and_checks": ["Our own mean-field simulations of thermal ALD on one face of the film, every 25 °C from 50 to 650 °C, with rate constants from plane-wave DFT: rev-vdW-DF2's structures and vibrations, and each functional's single points. Doses are 10 Pa of the precursor for 2 s and 100 Pa of each co-reactant for 10 s. optB88-vdW is close kin to rev-vdW-DF2, and RPBE has no dispersion, which can give a molecule a false barrier to landing. The model has only the film's own surface and buries free carbon only where a quantity says so, so it can miss the decomposition that ends a real window. It assumes that by-products never return, so that an uphill cycle can run, that a dose of Si or B limits itself, and that just one layer of a compound film can react in a cycle, and mixes freely. It also assumes that H and a co-reactant's own species don't crowd the precursor's, though in DFT's layers they do. Many windows rest on that, so a note gives rev-vdW-DF2's value with shared crowding where it differs. Each cycle has its own list of steps, whose choice can change a carbon-bearing precursor's growth hundreds of times, and decide whether there is any. A full layer can jam, since a step's products need their whole size in it, which can give a false lack of growth. Growth can be very sensitive to those sizes: making one residue 7% smaller cut one cycle's a hundredfold, and giving fragments that differ only in H their own sizes, in place of one, moved some onsets by over 200 K, in several functionals alike. Growth counts as the film's where it's near its composition, the precursor doesn't go on depositing with its residues, and no one foreign solid stays favoured, with over one atom a nm² of its foreign elements on the face, through all the doses (in unlimited growth, the precursor's) of the last cycle, or of most of the last ones where they swing. One usually is after some dose, so a real film may be impure. Growth doesn't count as self-limited where a longer dose of the precursor, or of a co-reactant with Al or Zn, was found to raise the deposit steeply, to several layers. All four functionals put every checked deposition from a halide, a carbonyl or RuO4 too far uphill, by about half of its enthalpy's mean size, so a lack of growth, or etching, may be false even where they agree. This model missed our pass mark against published processes (70% of each outcome right, and temperatures within 50 K, better than guessing their median and 75% in order). So did an earlier version, whose cases guided its changes. It ran at its own doses, on flat faces, and is fitted to no case, but wasn't built blind to any. Growth counted, self-limited or not, at any temperature that the paper tried, unless one foreign solid stayed favoured. The figures are rev-vdW-DF2's. Its new cases are too few for a pass. Of 6 processes that grew the metal, it grew it in 3, but all of those are just old cases with one more dose. In 6 that grew an oxide or a nitride, it grew no metal, but nothing else either. For 7 precursors, its temperatures of decomposition were a mean 219 K from the published ones (42% of the absolute temperature; +162 K with its sign), or 120 K (23%; +40 K) if their carbon can become graphite, against 85 K for guessing their median. Many of the published ones are only upper bounds, and one is disputed. On the old cases, which are no test of the changes, it grew the metal in 19 of the 24 that did (RPBE in 4, and rev-vdW-DF2 in 2 if every adsorbate crowds every other), and wrongly in 3 of the 11 that didn't. It was off by 78 K (16%; +58 K) in 18 lowest reported temperatures of growth, against 47 K for guessing, and by 267 K (50%; +255 K) in 8 of decomposition, or 126 K (24%; +37 K) with graphite, against 86 K. Temperatures outside 50 to 650 °C count as those ends, and without graphite 9 of the 15 precursors didn't decompose below 650 °C. Most of the processes that grew the metal burn the ligands of Ru, Rh or Ir, and none confirms the model's growth from a chloride, or of a silicide or an aluminide. The model also missed our pass mark on published processes for Co, Cu, Ni, Pt, W and four nitrides, with no silicide or aluminide among them. They were listed beforehand, but the model was then changed after runs on closely related cycles, and a few weren't calculated. In rev-vdW-DF2 it grew the metal in 13 of 15 that did (7 if every adsorbate crowds every other, and 4 in RPBE), though two of those were only a Cu precursor's own decomposition. The count stayed at 13 until more of nitrogen's steps were added, which made it 14, but that came after these results had been seen, so the gain is no test. It grew the metal in just 2 of 12 more that had been set aside as poorer tests. It grew a conducting nitride in 2 of 10 that did, and only from 450 °C. Of 28 that gave an oxide, another nitride or nothing, it wrongly grew the conductor in 11 (4 with that crowding), and nothing in 14. With O₂ or O₃ as the only co-reactant, all 12 processes of Co, Cu, Ni and W really gave oxides, but it gave the metal in 7. It was off by a mean 122 K (23% of the absolute temperature; +89 K with its sign) in 11 lowest reported temperatures of growth, most of all on the nitrides, against 79 K for guessing their median. In 11 temperatures of decomposition, many only bounds and none on Cu or Ni, it was off by 264 K (51%; +264 K), or 135 K (26%; +84 K) with graphite, against 66 K. Those figures count as 650 °C the 2 that didn't grow below that, and the 7 that didn't decompose (1 with graphite)."], "members": [{"member": "NiSi(010)", "note": "Perhaps lower in rev-vdW-DF2, r²SCAN+rVV10, optB88-vdW and RPBE. Any metal from the precursor by itself grows at this compound face's rates, though it would soon cover the face, so such growth may be false. As the precursor lands, a ligand already lets go of much of its hold on the metal, so its binding includes that, and its first barriers aren't those of the whole molecule. Whether a search finds such a form is partly chance, and can make similar precursors' binding differ by over 2 eV. The precursor's carbon has no sink in the model's main runs, so any that stays shuts the face, and limits the growth by assumption. A lack of deposition by the precursor alone, or a window's upper end, is therefore no sign that it's stable. In the other limit, if its carbon can also become graphite with no barrier, which may be too easy, the precursor alone still stops up to 650 °C in rev-vdW-DF2. Other residues, or fragments that don't reach bare C, can still shut the face, so that is no sign of stability either. Near or below the simulated amounts of Ni*, DFT's layers rebuild the face or react, so their saturation is unsure, and a real face may go on reacting.", "rev-vdW-DF2": 323.0, "r²SCAN+rVV10": 323.0, "optB88-vdW": 323.0, "RPBE": 323.0}, {"member": "NiSi(111)", "note": "None up to 923 K in RPBE. Perhaps lower in rev-vdW-DF2, r²SCAN+rVV10 and optB88-vdW. Any metal from the precursor by itself grows at this compound face's rates, though it would soon cover the face, so such growth may be false. At 550 to 600 °C in optB88-vdW the deposit rises in step with the precursor's dose, though the precursor alone deposits almost nothing. That run has only the shared steps, and may crowd the precursor's own O, N or Si differently, so either result may be false. As the precursor lands, a ligand already lets go of much of its hold on the metal, so its binding includes that, and its first barriers aren't those of the whole molecule. Whether a search finds such a form is partly chance, and can make similar precursors' binding differ by over 2 eV. The precursor's carbon has no sink in the model's main runs, so any that stays shuts the face, and limits the growth by assumption. A lack of deposition by the precursor alone, or a window's upper end, is therefore no sign that it's stable. Only bare C atoms and chains become graphite, so any other fragments can jam the face, and delay that by over 100 K.", "rev-vdW-DF2": 323.0, "r²SCAN+rVV10": 323.0, "optB88-vdW": 323.0}, {"member": "NiSi₂(111)", "note": "None up to 923 K in RPBE. Any metal from the precursor by itself grows at this compound face's rates, though it would soon cover the face, so such growth may be false. As the precursor lands, a ligand already lets go of much of its hold on the metal, so its binding includes that, and its first barriers aren't those of the whole molecule. Whether a search finds such a form is partly chance, and can make similar precursors' binding differ by over 2 eV. The precursor's carbon has no sink in the model's main runs, so any that stays shuts the face, and limits the growth by assumption. A lack of deposition by the precursor alone, or a window's upper end, is therefore no sign that it's stable. Only bare C atoms and chains become graphite, so any other fragments can jam the face, and delay that by over 100 K."}, {"member": "δ-Ni₂Si(100)", "note": "None up to 923 K in RPBE. Perhaps lower in rev-vdW-DF2, r²SCAN+rVV10 and optB88-vdW. Any metal from the precursor by itself grows at this compound face's rates, though it would soon cover the face, so such growth may be false. The precursor's carbon has no sink in the model's main runs, so any that stays shuts the face, and limits the growth by assumption. A lack of deposition by the precursor alone, or a window's upper end, is therefore no sign that it's stable. In the other limit, if its carbon can also become graphite with no barrier, which may be too easy, the precursor alone first goes on depositing at 200 °C in rev-vdW-DF2. Only bare C atoms and chains become graphite, so any other fragments can jam the face, and delay that by over 100 K.", "rev-vdW-DF2": 323.0, "r²SCAN+rVV10": 323.0, "optB88-vdW": 323.0}]}, {"quantity": "the lowest temperature at which the precursor by itself goes on depositing if its carbon can also become graphite with no barrier, in K", "methods_and_checks": ["Our own mean-field simulations of thermal ALD on one face of the film, every 25 °C from 50 to 650 °C, with rate constants from plane-wave DFT: rev-vdW-DF2's structures and vibrations, and each functional's single points. Doses are 10 Pa of the precursor for 2 s and 100 Pa of each co-reactant for 10 s. optB88-vdW is close kin to rev-vdW-DF2, and RPBE has no dispersion, which can give a molecule a false barrier to landing. The model has only the film's own surface and buries free carbon only where a quantity says so, so it can miss the decomposition that ends a real window. It assumes that by-products never return, so that an uphill cycle can run, that a dose of Si or B limits itself, and that just one layer of a compound film can react in a cycle, and mixes freely. It also assumes that H and a co-reactant's own species don't crowd the precursor's, though in DFT's layers they do. Many windows rest on that, so a note gives rev-vdW-DF2's value with shared crowding where it differs. Each cycle has its own list of steps, whose choice can change a carbon-bearing precursor's growth hundreds of times, and decide whether there is any. A full layer can jam, since a step's products need their whole size in it, which can give a false lack of growth. Growth can be very sensitive to those sizes: making one residue 7% smaller cut one cycle's a hundredfold, and giving fragments that differ only in H their own sizes, in place of one, moved some onsets by over 200 K, in several functionals alike. Growth counts as the film's where it's near its composition, the precursor doesn't go on depositing with its residues, and no one foreign solid stays favoured, with over one atom a nm² of its foreign elements on the face, through all the doses (in unlimited growth, the precursor's) of the last cycle, or of most of the last ones where they swing. One usually is after some dose, so a real film may be impure. Growth doesn't count as self-limited where a longer dose of the precursor, or of a co-reactant with Al or Zn, was found to raise the deposit steeply, to several layers. All four functionals put every checked deposition from a halide, a carbonyl or RuO4 too far uphill, by about half of its enthalpy's mean size, so a lack of growth, or etching, may be false even where they agree. This model missed our pass mark against published processes (70% of each outcome right, and temperatures within 50 K, better than guessing their median and 75% in order). So did an earlier version, whose cases guided its changes. It ran at its own doses, on flat faces, and is fitted to no case, but wasn't built blind to any. Growth counted, self-limited or not, at any temperature that the paper tried, unless one foreign solid stayed favoured. The figures are rev-vdW-DF2's. Its new cases are too few for a pass. Of 6 processes that grew the metal, it grew it in 3, but all of those are just old cases with one more dose. In 6 that grew an oxide or a nitride, it grew no metal, but nothing else either. For 7 precursors, its temperatures of decomposition were a mean 219 K from the published ones (42% of the absolute temperature; +162 K with its sign), or 120 K (23%; +40 K) if their carbon can become graphite, against 85 K for guessing their median. Many of the published ones are only upper bounds, and one is disputed. On the old cases, which are no test of the changes, it grew the metal in 19 of the 24 that did (RPBE in 4, and rev-vdW-DF2 in 2 if every adsorbate crowds every other), and wrongly in 3 of the 11 that didn't. It was off by 78 K (16%; +58 K) in 18 lowest reported temperatures of growth, against 47 K for guessing, and by 267 K (50%; +255 K) in 8 of decomposition, or 126 K (24%; +37 K) with graphite, against 86 K. Temperatures outside 50 to 650 °C count as those ends, and without graphite 9 of the 15 precursors didn't decompose below 650 °C. Most of the processes that grew the metal burn the ligands of Ru, Rh or Ir, and none confirms the model's growth from a chloride, or of a silicide or an aluminide. The model also missed our pass mark on published processes for Co, Cu, Ni, Pt, W and four nitrides, with no silicide or aluminide among them. They were listed beforehand, but the model was then changed after runs on closely related cycles, and a few weren't calculated. In rev-vdW-DF2 it grew the metal in 13 of 15 that did (7 if every adsorbate crowds every other, and 4 in RPBE), though two of those were only a Cu precursor's own decomposition. The count stayed at 13 until more of nitrogen's steps were added, which made it 14, but that came after these results had been seen, so the gain is no test. It grew the metal in just 2 of 12 more that had been set aside as poorer tests. It grew a conducting nitride in 2 of 10 that did, and only from 450 °C. Of 28 that gave an oxide, another nitride or nothing, it wrongly grew the conductor in 11 (4 with that crowding), and nothing in 14. With O₂ or O₃ as the only co-reactant, all 12 processes of Co, Cu, Ni and W really gave oxides, but it gave the metal in 7. It was off by a mean 122 K (23% of the absolute temperature; +89 K with its sign) in 11 lowest reported temperatures of growth, most of all on the nitrides, against 79 K for guessing their median. In 11 temperatures of decomposition, many only bounds and none on Cu or Ni, it was off by 264 K (51%; +264 K), or 135 K (26%; +84 K) with graphite, against 66 K. Those figures count as 650 °C the 2 that didn't grow below that, and the 7 that didn't decompose (1 with graphite)."], "members": [{"member": "NiSi(010)", "note": "No temperature can be given in rev-vdW-DF2, r²SCAN+rVV10, optB88-vdW and RPBE. Any metal from the precursor by itself grows at this compound face's rates, though it would soon cover the face, so such growth may be false. As the precursor lands, a ligand already lets go of much of its hold on the metal, so its binding includes that, and its first barriers aren't those of the whole molecule. Whether a search finds such a form is partly chance, and can make similar precursors' binding differ by over 2 eV. The precursor's carbon has no sink in the model's main runs, so any that stays shuts the face, and limits the growth by assumption. A lack of deposition by the precursor alone, or a window's upper end, is therefore no sign that it's stable. In the other limit, if its carbon can also become graphite with no barrier, which may be too easy, the precursor alone still stops up to 650 °C in rev-vdW-DF2. Other residues, or fragments that don't reach bare C, can still shut the face, so that is no sign of stability either. Near or below the simulated amounts of Ni*, DFT's layers rebuild the face or react, so their saturation is unsure, and a real face may go on reacting."}, {"member": "NiSi(111)", "note": "No temperature can be given in RPBE. Any metal from the precursor by itself grows at this compound face's rates, though it would soon cover the face, so such growth may be false. At 550 to 600 °C in optB88-vdW the deposit rises in step with the precursor's dose, though the precursor alone deposits almost nothing. That run has only the shared steps, and may crowd the precursor's own O, N or Si differently, so either result may be false. As the precursor lands, a ligand already lets go of much of its hold on the metal, so its binding includes that, and its first barriers aren't those of the whole molecule. Whether a search finds such a form is partly chance, and can make similar precursors' binding differ by over 2 eV. The precursor's carbon has no sink in the model's main runs, so any that stays shuts the face, and limits the growth by assumption. A lack of deposition by the precursor alone, or a window's upper end, is therefore no sign that it's stable. Only bare C atoms and chains become graphite, so any other fragments can jam the face, and delay that by over 100 K.", "r²SCAN+rVV10": 698.0, "optB88-vdW": 673.0}, {"member": "NiSi₂(111)", "note": "No temperature can be given in RPBE. With shared crowding, none. Any metal from the precursor by itself grows at this compound face's rates, though it would soon cover the face, so such growth may be false. As the precursor lands, a ligand already lets go of much of its hold on the metal, so its binding includes that, and its first barriers aren't those of the whole molecule. Whether a search finds such a form is partly chance, and can make similar precursors' binding differ by over 2 eV. The precursor's carbon has no sink in the model's main runs, so any that stays shuts the face, and limits the growth by assumption. A lack of deposition by the precursor alone, or a window's upper end, is therefore no sign that it's stable. Only bare C atoms and chains become graphite, so any other fragments can jam the face, and delay that by over 100 K.", "r²SCAN+rVV10": 673.0}, {"member": "δ-Ni₂Si(100)", "note": "No temperature can be given in RPBE. Perhaps lower in optB88-vdW. With shared crowding, 323 K. Any metal from the precursor by itself grows at this compound face's rates, though it would soon cover the face, so such growth may be false. The precursor's carbon has no sink in the model's main runs, so any that stays shuts the face, and limits the growth by assumption. A lack of deposition by the precursor alone, or a window's upper end, is therefore no sign that it's stable. In the other limit, if its carbon can also become graphite with no barrier, which may be too easy, the precursor alone first goes on depositing at 200 °C in rev-vdW-DF2. Only bare C atoms and chains become graphite, so any other fragments can jam the face, and delay that by over 100 K.", "rev-vdW-DF2": 473.0, "r²SCAN+rVV10": 548.0, "optB88-vdW": 323.0}]}, {"quantity": "the width of the film's window of self-limited growth up to 400 °C, in K (25 for each temperature in it)", "methods_and_checks": ["Our own mean-field simulations of thermal ALD on one face of the film, every 25 °C from 50 to 650 °C, with rate constants from plane-wave DFT: rev-vdW-DF2's structures and vibrations, and each functional's single points. Doses are 10 Pa of the precursor for 2 s and 100 Pa of each co-reactant for 10 s. optB88-vdW is close kin to rev-vdW-DF2, and RPBE has no dispersion, which can give a molecule a false barrier to landing. The model has only the film's own surface and buries free carbon only where a quantity says so, so it can miss the decomposition that ends a real window. It assumes that by-products never return, so that an uphill cycle can run, that a dose of Si or B limits itself, and that just one layer of a compound film can react in a cycle, and mixes freely. It also assumes that H and a co-reactant's own species don't crowd the precursor's, though in DFT's layers they do. Many windows rest on that, so a note gives rev-vdW-DF2's value with shared crowding where it differs. Each cycle has its own list of steps, whose choice can change a carbon-bearing precursor's growth hundreds of times, and decide whether there is any. A full layer can jam, since a step's products need their whole size in it, which can give a false lack of growth. Growth can be very sensitive to those sizes: making one residue 7% smaller cut one cycle's a hundredfold, and giving fragments that differ only in H their own sizes, in place of one, moved some onsets by over 200 K, in several functionals alike. Growth counts as the film's where it's near its composition, the precursor doesn't go on depositing with its residues, and no one foreign solid stays favoured, with over one atom a nm² of its foreign elements on the face, through all the doses (in unlimited growth, the precursor's) of the last cycle, or of most of the last ones where they swing. One usually is after some dose, so a real film may be impure. Growth doesn't count as self-limited where a longer dose of the precursor, or of a co-reactant with Al or Zn, was found to raise the deposit steeply, to several layers. All four functionals put every checked deposition from a halide, a carbonyl or RuO4 too far uphill, by about half of its enthalpy's mean size, so a lack of growth, or etching, may be false even where they agree. This model missed our pass mark against published processes (70% of each outcome right, and temperatures within 50 K, better than guessing their median and 75% in order). So did an earlier version, whose cases guided its changes. It ran at its own doses, on flat faces, and is fitted to no case, but wasn't built blind to any. Growth counted, self-limited or not, at any temperature that the paper tried, unless one foreign solid stayed favoured. The figures are rev-vdW-DF2's. Its new cases are too few for a pass. Of 6 processes that grew the metal, it grew it in 3, but all of those are just old cases with one more dose. In 6 that grew an oxide or a nitride, it grew no metal, but nothing else either. For 7 precursors, its temperatures of decomposition were a mean 219 K from the published ones (42% of the absolute temperature; +162 K with its sign), or 120 K (23%; +40 K) if their carbon can become graphite, against 85 K for guessing their median. Many of the published ones are only upper bounds, and one is disputed. On the old cases, which are no test of the changes, it grew the metal in 19 of the 24 that did (RPBE in 4, and rev-vdW-DF2 in 2 if every adsorbate crowds every other), and wrongly in 3 of the 11 that didn't. It was off by 78 K (16%; +58 K) in 18 lowest reported temperatures of growth, against 47 K for guessing, and by 267 K (50%; +255 K) in 8 of decomposition, or 126 K (24%; +37 K) with graphite, against 86 K. Temperatures outside 50 to 650 °C count as those ends, and without graphite 9 of the 15 precursors didn't decompose below 650 °C. Most of the processes that grew the metal burn the ligands of Ru, Rh or Ir, and none confirms the model's growth from a chloride, or of a silicide or an aluminide. The model also missed our pass mark on published processes for Co, Cu, Ni, Pt, W and four nitrides, with no silicide or aluminide among them. They were listed beforehand, but the model was then changed after runs on closely related cycles, and a few weren't calculated. In rev-vdW-DF2 it grew the metal in 13 of 15 that did (7 if every adsorbate crowds every other, and 4 in RPBE), though two of those were only a Cu precursor's own decomposition. The count stayed at 13 until more of nitrogen's steps were added, which made it 14, but that came after these results had been seen, so the gain is no test. It grew the metal in just 2 of 12 more that had been set aside as poorer tests. It grew a conducting nitride in 2 of 10 that did, and only from 450 °C. Of 28 that gave an oxide, another nitride or nothing, it wrongly grew the conductor in 11 (4 with that crowding), and nothing in 14. With O₂ or O₃ as the only co-reactant, all 12 processes of Co, Cu, Ni and W really gave oxides, but it gave the metal in 7. It was off by a mean 122 K (23% of the absolute temperature; +89 K with its sign) in 11 lowest reported temperatures of growth, most of all on the nitrides, against 79 K for guessing their median. In 11 temperatures of decomposition, many only bounds and none on Cu or Ni, it was off by 264 K (51%; +264 K), or 135 K (26%; +84 K) with graphite, against 66 K. Those figures count as 650 °C the 2 that didn't grow below that, and the 7 that didn't decompose (1 with graphite)."], "members": [{"member": "NiSi(010)", "note": "Any metal from the precursor by itself grows at this compound face's rates, though it would soon cover the face, so such growth may be false. As the precursor lands, a ligand already lets go of much of its hold on the metal, so its binding includes that, and its first barriers aren't those of the whole molecule. Whether a search finds such a form is partly chance, and can make similar precursors' binding differ by over 2 eV. The precursor's carbon has no sink in the model's main runs, so any that stays shuts the face, and limits the growth by assumption. A lack of deposition by the precursor alone, or a window's upper end, is therefore no sign that it's stable. In the other limit, if its carbon can also become graphite with no barrier, which may be too easy, the precursor alone still stops up to 650 °C in rev-vdW-DF2. Other residues, or fragments that don't reach bare C, can still shut the face, so that is no sign of stability either. At 250 °C in r²SCAN+rVV10, where no growth is given, Ni starts to deposit within 200 more cycles, though perhaps not as the pure film. A functional was run so long at one temperature at most, so growth may start late at others too. Near or below the simulated amounts of Ni*, DFT's layers rebuild the face or react, so their saturation is unsure, and a real face may go on reacting.", "rev-vdW-DF2": 0.0, "r²SCAN+rVV10": 0.0, "optB88-vdW": 0.0, "RPBE": 0.0}, {"member": "NiSi(111)", "note": "Any metal from the precursor by itself grows at this compound face's rates, though it would soon cover the face, so such growth may be false. At 550 to 600 °C in optB88-vdW the deposit rises in step with the precursor's dose, though the precursor alone deposits almost nothing. That run has only the shared steps, and may crowd the precursor's own O, N or Si differently, so either result may be false. As the precursor lands, a ligand already lets go of much of its hold on the metal, so its binding includes that, and its first barriers aren't those of the whole molecule. Whether a search finds such a form is partly chance, and can make similar precursors' binding differ by over 2 eV. The precursor's carbon has no sink in the model's main runs, so any that stays shuts the face, and limits the growth by assumption. A lack of deposition by the precursor alone, or a window's upper end, is therefore no sign that it's stable. Only bare C atoms and chains become graphite, so any other fragments can jam the face, and delay that by over 100 K.", "rev-vdW-DF2": 0.0, "r²SCAN+rVV10": 0.0, "optB88-vdW": 0.0, "RPBE": 0.0}, {"member": "NiSi₂(111)", "note": "Any metal from the precursor by itself grows at this compound face's rates, though it would soon cover the face, so such growth may be false. As the precursor lands, a ligand already lets go of much of its hold on the metal, so its binding includes that, and its first barriers aren't those of the whole molecule. Whether a search finds such a form is partly chance, and can make similar precursors' binding differ by over 2 eV. The precursor's carbon has no sink in the model's main runs, so any that stays shuts the face, and limits the growth by assumption. A lack of deposition by the precursor alone, or a window's upper end, is therefore no sign that it's stable. Only bare C atoms and chains become graphite, so any other fragments can jam the face, and delay that by over 100 K. Near or below the simulated amounts of Cl*, DFT's layers rebuild the face or react, so their saturation is unsure, and a real face may go on reacting.", "rev-vdW-DF2": 0.0, "r²SCAN+rVV10": 0.0, "optB88-vdW": 0.0, "RPBE": 0.0}, {"member": "δ-Ni₂Si(100)", "note": "Any metal from the precursor by itself grows at this compound face's rates, though it would soon cover the face, so such growth may be false. The precursor's carbon has no sink in the model's main runs, so any that stays shuts the face, and limits the growth by assumption. A lack of deposition by the precursor alone, or a window's upper end, is therefore no sign that it's stable. In the other limit, if its carbon can also become graphite with no barrier, which may be too easy, the precursor alone first goes on depositing at 200 °C in rev-vdW-DF2. Only bare C atoms and chains become graphite, so any other fragments can jam the face, and delay that by over 100 K. Up to 400 °C the film is etched as NiCl2 in only some functionals (300 to 400 °C in RPBE), so that may be their error. At 300 °C that gas's vapour pressure is about 1e-2 Pa in rev-vdW-DF2, 1e-7 Pa in r²SCAN+rVV10, 1e-4 Pa in optB88-vdW and 1e8 Pa in RPBE.", "rev-vdW-DF2": 0.0, "r²SCAN+rVV10": 0.0, "optB88-vdW": 0.0, "RPBE": 0.0}], "agreement": {"margin": 25.0, "all methods but RPBE": {"on_each_member's_sign": {"agree": 0, "disagree": 0, "too_close_to_tell": 4}, "on_each_pair's_order": {"agree": 0, "disagree": 0, "too_close_to_tell": 6}}, "all methods": {"on_each_member's_sign": {"agree": 0, "disagree": 0, "too_close_to_tell": 4}, "on_each_pair's_order": {"agree": 0, "disagree": 0, "too_close_to_tell": 6}}, "r²SCAN+rVV10 against rev-vdW-DF2": {"on_each_member's_sign": {"agree": 0, "disagree": 0, "too_close_to_tell": 4}, "on_each_pair's_order": {"agree": 0, "disagree": 0, "too_close_to_tell": 6}, "mean_difference": 0.0, "mean_absolute_difference_as_percent_of_the_mean_size": null, "mean_absolute_difference_in_changes_between_members_as_percent_of_their_mean_size": null}, "optB88-vdW against rev-vdW-DF2": {"on_each_member's_sign": {"agree": 0, "disagree": 0, "too_close_to_tell": 4}, "on_each_pair's_order": {"agree": 0, "disagree": 0, "too_close_to_tell": 6}, "mean_difference": 0.0, "mean_absolute_difference_as_percent_of_the_mean_size": null, "mean_absolute_difference_in_changes_between_members_as_percent_of_their_mean_size": null}, "RPBE against rev-vdW-DF2": {"on_each_member's_sign": {"agree": 0, "disagree": 0, "too_close_to_tell": 4}, "on_each_pair's_order": {"agree": 0, "disagree": 0, "too_close_to_tell": 6}, "mean_difference": 0.0, "mean_absolute_difference_as_percent_of_the_mean_size": null, "mean_absolute_difference_in_changes_between_members_as_percent_of_their_mean_size": null}}}]}